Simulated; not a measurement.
{"material": "Pm-3m SmRh(110) on I4₁/amd SrCu₂O₂(100)", "family": "metals on semiconductors and insulators", "design": {"substrate": "SrCu2O2", "film": "SmRh", "fit": 1}, "method": "One abrupt interface between two stoichiometric slabs in vacuum, at 0 K, with the film strained to the substrate. Indices are on the axes of each space group's standard setting. Each crystal was relaxed beforehand in r²SCAN+rVV10 in VASP. The learned potential PET-MAD ranked its faces and endings, and with D3 chose the arrangement, and but for magnetic metals and some other magnets set the film's thinning and inner displacements and each slab's far face, which DFT holds as they are. r²SCAN+rVV10 in our DFT code (PAW, 480 eV, dipole correction) relaxed up to 6 Å on each side of the interface, and the same atoms of each slab alone, for up to three pairs of endings. The values are those of the pair with the highest work of separation less the cost of its two cuts, which is the potential's less what the bare slabs gain in DFT. Band edges are those of the unstrained bulk crystals in HSE06, plus any spin–orbit shift from r²SCAN in VASP, lined up by the atoms' potentials in each slab's middle, and followed to the interface along any field there.", "check_against_measurements": {"summary": "The barriers were compared with published measurements on 249 pairs, whatever face was measured and with a pair's two barriers related by its measured gap, and were 0.45 eV off for electrons and 0.53 for holes (root mean square), with the largest misses on wide gaps. Their differences between two substrates under one metal beat predicting none, though for electrons only narrowly without the gaps of over 5 eV, but those between two metals on one substrate didn't: they were 0.44 eV off against 0.38, though 70% of those measured at 0.2 eV or more had the right sign. The works were compared with those of 62 pairs, mostly from liquid drops on ceramics or glass and then raised by 28% (the median by which the solid metals' calculated surface energies exceed their liquids' measured surface tensions), and were 0.76 J/m² too high on average, most of all on nitrides, SiC and diamond, and their differences were worse than predicting none (1.04 against 0.54 J/m²). The dipole is unchecked. Where two metals' barriers were calculated to differ by 0.65 eV or more, the measured difference was typically a third of that, so a ranking of metals is the calculation's, and may not hold in real contacts. The 25 electron barriers that were calculated at 0.6 eV or less, with 1.5 eV or more for holes, were 0.5 eV too low on average. About a fifth of the library was added after this comparison: most of its magnets, ordered alloys and semimetals, every crystal of over 24 atoms, and those with Pr, Nd or a noble gas. Eleven electron barriers with those metals, seven of them Cr's, were then 0.77 eV off, or 0.43 without Cr on BN, which was 2.2 eV too low. Three more were stopped unfinished.", "properties": {"electron barrier": {"bar": "missed, with an error in a change of substrate of 0.63 eV, against a bar of 0.40 and 1.31 for predicting no change", "least_change_taken_as_resolved": "0.65 eV"}, "hole barrier": {"bar": "missed, with an error in a change of substrate of 0.80 eV, against a bar of 0.40 and 1.71 for predicting no change", "least_change_taken_as_resolved": "0.8 eV"}}, "failed": {"a barrier's change between two metals on one substrate": "an error of 0.44 eV, against a bar of 0.40 and 0.38 for predicting no change", "work of separation": "an error in a change of 1.04 J/m², against a bar of 0.45 and 0.54 for predicting no change"}}, "warnings": ["The 4f electrons of Sm are held in the core, as for a trivalent atom, by pslibrary's PAW files with an added f projector that was set by agreement with VASP.", "Nothing tests how far the two crystals would react in time, or whether this interface could be grown. Other faces, endings or oxygen contents can give very different values."], "caution": "Some of these results are doubtful; see the notes after them.", "substrate": {"formula": "SrCu2O2", "space_group": "I4_1/amd", "lattice_lengths_A": [5.418, 5.418, 9.833], "face": "(100)", "cells_in_the_ending": 1, "outer_planes_before_relaxing": "Cu, Sr₂Cu₂O₄ at 1.4 Å, Cu₂ at 2.7 Å (the cut goes through a plane of Cu₂, and leaves it partly filled, with Cu)", "on_the_relaxed_bare_face": "each element's outermost atom lies at a depth of 0.0 Å for Cu, 0.4 Å for O and 0.5 Å for Sr", "hse06_gap_eV": 3.09, "r2scan_rvv10_gap_without_spin_orbit_coupling_eV": 2.03, "spin_orbit_coupling_included": true, "bare_ionisation_energy_eV": 4.73, "bare_electron_affinity_eV": 1.64}, "film": {"formula": "SmRh", "space_group": "Pm-3m", "lattice_lengths_A": [3.468, 3.468, 3.468], "face": "(110)", "cells_in_the_ending": 1, "outer_planes_before_relaxing": "SmRh, SmRh at 2.5 Å", "on_the_relaxed_bare_face": "each element's outermost atom lies at a depth of 0.0 Å for Sm and 0.4 Å for Rh", "note": "The lattice lengths are the unstrained crystal's, and the bare levels the strained film's.", "bare_work_function_eV": 3.35}, "fit": "6 cells of SmRh(110) on 2 of SrCu₂O₂(100), with [1-10] along [001], in 106.6 Å² and 200 atoms; the film is strained by +4.2% and +0.2% in the plane and −2.0% along its normal", "values": {"electron_barrier_eV": 1.11, "hole_barrier_eV": 1.98, "work_of_separation_J_per_m2": 1.7, "shortest_distance_across_A": 2.3, "interface_dipole_eV": 0.6}, "standard_errors": {}, "definitions": {"electron_barrier_eV": "The substrate's conduction edge less the Fermi level.", "hole_barrier_eV": "The Fermi level less the substrate's valence edge.", "work_of_separation_J_per_m2": "The energy to part the interface into two relaxed slabs, with the film still strained.", "shortest_distance_across_A": "The shortest distance between an atom of the substrate and one of the film.", "interface_dipole_eV": "How far joining raises the film's levels against the substrate's, from where a common vacuum level puts them."}, "search": ["the learned potential PET-MAD, with D3's dispersion, relaxed 32 placings, and has a work of separation of 1.83 J/m² for this one", "SrCu₂O₂ ends, before relaxing and in one cell of its face, in Cu, Sr₂Cu₂O₄ at 1.4 Å, Cu₂ at 2.7 Å (the cut goes through a plane of Cu₂, and leaves it partly filled, with Cu)", "SmRh ends, before relaxing and in one cell of its face, in SmRh, SmRh at 2.5 Å", "the potential has no spin, and was given Y in place of Sm"], "other_endings": [], "bonding": "shortest distance across 2.30 Å (Sm–O, the film's atom first); contacts within 1.17 times their covalent radii and 0.7 Å of both atoms' shortest: Sm–O 5.6 per nm² at 2.30–2.45 Å, Rh–O 0.9 per nm² at 2.43 Å, Rh–Cu 8.4 per nm² at 2.43–2.89 Å, Sm–Cu 7.5 per nm² at 2.69–3.05 Å, Rh–Sr 1.9 per nm² at 3.30–3.45 Å, Sm–Sr 0.9 per nm² at 3.46 Å", "structure": {"cell_A": [[0.0, 9.833, 0.0], [-10.836, 0.0, 0.0], [0.0, 0.0, 43.2]], "symbols": "Cu Sr Sr Cu Cu O O O O Cu Cu Sr Sr Cu Cu O O O O Cu Cu Sr Sr Cu Cu O O O O Cu Cu Sr Sr Cu Cu O O O O Cu Cu Sr Sr Cu Cu O O O O Cu Cu Sr Sr Cu Cu O O O O Cu Cu Sr Sr Cu Cu O O O O Cu Cu Sr Sr Cu Cu O O O O Cu Cu Sr Sr Cu Cu O O O O Cu Cu Sr Sr Cu Cu O O O O Cu Cu Sr Sr Cu Cu O O O O Cu Cu Sr Sr Cu Cu O O O O Cu Cu Sr Sr Cu Cu O O O O Cu Cu Sr Sr Cu Cu O O O O Cu Sm Rh Sm Rh Sm Rh Sm Rh Sm Rh Sm Rh Sm Rh Sm Rh Sm Rh Sm Rh Sm Rh Sm Rh Sm Rh Sm Rh Sm Rh Sm Rh Sm Rh Sm Rh Sm Rh Sm Rh Sm Rh Sm Rh Sm Rh Sm Rh Sm Rh Sm Rh Sm Rh Sm Rh Sm Rh Sm Rh", "substrate_atoms": 140, "positions_from_the_learned_potential_A": [[-5.42, 0.55, 7.2], [-2.71, 2.34, 7.78], [-5.42, 4.89, 7.76], [-4.05, 8.48, 7.73], [-1.37, 8.47, 7.73], [-5.42, 2.39, 7.66], [-2.71, 4.7, 7.79], [-2.71, 9.7, 7.91], [-0.0, 7.28, 7.9], [-2.71, 5.97, 9.07], [-10.84, 1.54, 9.37], [-5.42, 7.35, 10.45], [-2.71, 9.76, 10.48], [-1.36, 3.64, 10.45], [-4.06, 3.64, 10.45], [-2.71, 7.28, 10.39], [-0.0, 0.03, 10.5], [-5.42, 4.89, 10.49], [-2.71, 2.39, 10.46], [-10.84, 1.19, 11.89], [-2.71, 6.1, 11.79], [-2.71, 2.46, 13.19], [-0.0, 4.92, 13.19], [-4.06, 8.6, 13.19], [-1.35, 8.6, 13.19], [-5.42, 2.47, 13.19], [-2.71, 4.9, 13.19], [-2.71, 0.01, 13.19], [-0.0, 7.36, 13.19], [-2.71, 6.15, 14.54], [-5.42, 1.23, 14.54], [-5.42, 7.37, 15.9], [-2.71, 0.0, 15.9], [-1.35, 3.69, 15.9], [-4.06, 3.69, 15.9], [-2.71, 7.39, 15.9], [-0.0, 9.82, 15.9], [-5.42, 4.93, 15.9], [-2.71, 2.44, 15.9], [-5.42, 1.23, 17.25], [-2.71, 6.15, 17.25], [-2.71, 2.46, 18.61], [-5.42, 4.92, 18.61], [-4.06, 8.6, 18.61], [-1.35, 8.6, 18.61], [-5.42, 2.47, 18.61], [-2.71, 4.9, 18.61], [-2.71, 0.01, 18.61], [-0.0, 7.36, 18.61], [-2.72, 6.01, 20.1], [-5.41, 1.3, 20.05], [-5.39, 7.43, 21.34], [-2.71, 9.77, 21.26], [-1.38, 3.73, 21.25], [-4.06, 3.76, 21.31], [-2.74, 7.24, 21.5], [-0.05, 9.73, 21.23], [-5.43, 4.98, 21.35], [-2.74, 2.49, 21.25], [-5.35, 1.12, 22.97], [-2.67, 6.36, 23.13], [-2.69, 2.52, 23.79], [-5.64, 4.91, 23.95], [-3.99, 8.69, 24.24], [-1.58, 9.64, 25.07], [-5.28, 2.47, 24.25], [-2.36, 5.45, 24.7], [-2.76, 0.11, 23.64], [-10.48, 7.14, 24.84], [-5.54, 9.71, 25.91], [-0.0, 0.55, 7.2], [-8.13, 2.34, 7.78], [-10.84, 4.89, 7.76], [-9.47, 8.48, 7.73], [-6.79, 8.47, 7.73], [-0.0, 2.39, 7.66], [-8.13, 4.7, 7.79], [-8.13, 9.7, 7.91], [-5.42, 7.28, 7.9], [-8.13, 5.97, 9.07], [-5.42, 1.54, 9.37], [-0.0, 7.35, 10.45], [-8.13, 9.76, 10.48], [-6.77, 3.64, 10.45], [-9.48, 3.64, 10.45], [-8.12, 7.28, 10.39], [-5.42, 0.03, 10.5], [-10.84, 4.89, 10.49], [-8.13, 2.39, 10.46], [-5.42, 1.19, 11.89], [-8.13, 6.1, 11.79], [-8.13, 2.46, 13.19], [-5.42, 4.92, 13.19], [-9.48, 8.6, 13.19], [-6.77, 8.6, 13.19], [-10.84, 2.47, 13.19], [-8.13, 4.9, 13.19], [-8.13, 0.01, 13.19], [-5.42, 7.36, 13.19], [-8.13, 6.15, 14.54], [0.0, 1.23, 14.54], [0.0, 7.37, 15.9], [-8.13, 0.0, 15.9], [-6.77, 3.69, 15.9], [-9.48, 3.69, 15.9], [-8.13, 7.39, 15.9], [-5.42, 9.82, 15.9], [-10.84, 4.93, 15.9], [-8.13, 2.44, 15.9], [0.0, 1.23, 17.25], [-8.13, 6.15, 17.25], [-8.13, 2.46, 18.61], [0.0, 4.92, 18.61], [-9.48, 8.6, 18.61], [-6.77, 8.6, 18.61], [-10.84, 2.47, 18.61], [-8.13, 4.9, 18.61], [-8.13, 0.01, 18.61], [-5.42, 7.36, 18.61], [-8.12, 6.11, 19.99], [-0.01, 1.15, 19.88], [-0.02, 7.36, 21.25], [-8.12, 9.79, 21.25], [-6.77, 3.73, 21.27], [-9.46, 3.7, 21.25], [-8.14, 7.35, 21.34], [-5.42, 0.07, 21.44], [-10.83, 4.93, 21.25], [-8.09, 2.47, 21.25], [-10.81, 1.22, 22.47], [-8.16, 6.22, 22.77], [-8.04, 2.43, 23.8], [-10.8, 4.86, 23.88], [-9.53, 8.78, 24.5], [-6.85, 8.56, 24.2], [-10.67, 2.53, 23.71], [-8.21, 5.08, 24.2], [-8.16, 9.78, 23.68], [-5.36, 7.33, 24.28], [-10.54, 1.27, 25.08], [-5.15, 2.1, 36.0], [-6.96, 4.55, 35.74], [-5.15, 4.55, 33.65], [-6.96, 2.09, 33.75], [-5.16, 2.09, 31.36], [-6.96, 4.55, 31.36], [-5.07, 4.61, 29.06], [-6.86, 2.15, 29.16], [-5.06, 2.42, 26.5], [-6.85, 4.45, 27.03], [-5.15, 7.01, 36.0], [-6.96, 9.46, 35.74], [-5.15, 9.47, 33.65], [-6.96, 7.01, 33.75], [-5.16, 7.01, 31.36], [-6.96, 9.47, 31.36], [-5.27, 9.51, 28.92], [-6.95, 7.0, 28.93], [-5.13, 7.01, 26.56], [-7.68, 8.98, 26.8], [-8.76, 2.1, 36.0], [-10.57, 4.55, 35.74], [-8.76, 4.55, 33.65], [-10.57, 2.09, 33.75], [-8.77, 2.09, 31.36], [-10.57, 4.55, 31.36], [-8.73, 4.65, 29.12], [-10.56, 2.03, 29.19], [-8.69, 1.98, 27.15], [-10.52, 4.35, 27.11], [-8.76, 7.01, 36.0], [-10.57, 9.46, 35.74], [-8.76, 9.47, 33.65], [-10.57, 7.01, 33.75], [-8.77, 7.01, 31.36], [-10.57, 9.47, 31.36], [-8.82, 9.27, 29.15], [-10.58, 6.96, 28.98], [-8.75, 6.4, 26.07], [-10.57, 9.44, 26.88], [-1.54, 2.1, 36.0], [-3.34, 4.55, 35.74], [-1.54, 4.55, 33.65], [-3.35, 2.09, 33.75], [-1.54, 2.09, 31.36], [-3.35, 4.55, 31.36], [-1.56, 4.68, 29.06], [-3.42, 2.11, 29.07], [-1.49, 2.05, 27.08], [-3.17, 4.41, 26.71], [-1.54, 7.01, 36.0], [-3.34, 9.46, 35.74], [-1.54, 9.47, 33.65], [-3.35, 7.01, 33.75], [-1.54, 7.01, 31.36], [-3.35, 9.47, 31.36], [-1.57, 9.3, 29.06], [-3.38, 7.04, 28.97], [-1.41, 6.89, 26.22], [-3.27, 9.35, 26.91]], "relaxed_positions_A": [[-5.42, 0.55, 7.2], [-2.71, 2.34, 7.78], [-5.42, 4.89, 7.76], [-4.05, 8.48, 7.73], [-1.37, 8.47, 7.73], [-5.42, 2.39, 7.66], [-2.71, 4.7, 7.79], [-2.71, 9.7, 7.91], [-0.0, 7.28, 7.9], [-2.71, 5.97, 9.07], [-10.84, 1.54, 9.37], [-5.42, 7.35, 10.45], [-2.71, 9.76, 10.48], [-1.36, 3.64, 10.45], [-4.06, 3.64, 10.45], [-2.71, 7.28, 10.39], [-0.0, 0.03, 10.5], [-5.42, 4.89, 10.49], [-2.71, 2.39, 10.46], [-10.84, 1.19, 11.89], [-2.71, 6.1, 11.79], [-2.71, 2.46, 13.19], [0.0, 4.92, 13.19], [-4.06, 8.6, 13.19], [-1.35, 8.6, 13.19], [-5.42, 2.47, 13.19], [-2.71, 4.9, 13.19], [-2.71, 0.01, 13.19], [0.0, 7.36, 13.19], [-2.71, 6.15, 14.54], [-5.42, 1.23, 14.54], [-5.42, 7.37, 15.9], [-2.71, 0.0, 15.9], [-1.35, 3.69, 15.9], [-4.06, 3.69, 15.9], [-2.71, 7.39, 15.9], [0.0, 9.82, 15.9], [-5.42, 4.93, 15.9], [-2.71, 2.44, 15.9], [-5.42, 1.23, 17.25], [-2.71, 6.15, 17.25], [-2.71, 2.46, 18.61], [-5.42, 4.92, 18.61], [-4.06, 8.6, 18.61], [-1.35, 8.6, 18.61], [-5.42, 2.47, 18.61], [-2.71, 4.9, 18.61], [-2.71, 0.01, 18.61], [0.0, 7.36, 18.61], [-2.71, 6.05, 20.08], [-5.41, 1.29, 20.03], [-5.39, 7.43, 21.42], [-2.71, 9.76, 21.27], [-1.37, 3.71, 21.22], [-4.06, 3.74, 21.28], [-2.73, 7.24, 21.49], [-0.07, 9.68, 21.16], [-5.41, 4.97, 21.33], [-2.72, 2.48, 21.23], [-5.31, 1.17, 22.89], [-2.69, 6.23, 23.03], [-2.68, 2.56, 23.78], [-5.58, 4.89, 23.93], [-4.1, 8.77, 24.31], [-1.69, 9.62, 25.09], [-5.24, 2.48, 24.2], [-2.42, 5.24, 24.55], [-2.85, 0.17, 23.65], [-10.51, 7.0, 24.46], [-5.77, 9.66, 26.13], [-0.0, 0.55, 7.2], [-8.13, 2.34, 7.78], [-10.84, 4.89, 7.76], [-9.47, 8.48, 7.73], [-6.79, 8.47, 7.73], [-0.0, 2.39, 7.66], [-8.13, 4.7, 7.79], [-8.13, 9.7, 7.91], [-5.42, 7.28, 7.9], [-8.13, 5.97, 9.07], [-5.42, 1.54, 9.37], [-0.0, 7.35, 10.45], [-8.13, 9.76, 10.48], [-6.77, 3.64, 10.45], [-9.48, 3.64, 10.45], [-8.12, 7.28, 10.39], [-5.42, 0.03, 10.5], [-10.84, 4.89, 10.49], [-8.13, 2.39, 10.46], [-5.42, 1.19, 11.89], [-8.13, 6.1, 11.79], [-8.13, 2.46, 13.19], [-5.42, 4.92, 13.19], [-9.48, 8.6, 13.19], [-6.77, 8.6, 13.19], [-10.84, 2.47, 13.19], [-8.13, 4.9, 13.19], [-8.13, 0.01, 13.19], [-5.42, 7.36, 13.19], [-8.13, 6.15, 14.54], [0.0, 1.23, 14.54], [0.0, 7.37, 15.9], [-8.13, 0.0, 15.9], [-6.77, 3.69, 15.9], [-9.48, 3.69, 15.9], [-8.13, 7.39, 15.9], [-5.42, 9.82, 15.9], [-10.84, 4.93, 15.9], [-8.13, 2.44, 15.9], [0.0, 1.23, 17.25], [-8.13, 6.15, 17.25], [-8.13, 2.46, 18.61], [0.0, 4.92, 18.61], [-9.48, 8.6, 18.61], [-6.77, 8.6, 18.61], [-10.84, 2.47, 18.61], [-8.13, 4.9, 18.61], [-8.13, 0.01, 18.61], [-5.42, 7.36, 18.61], [-8.12, 6.14, 19.96], [-0.02, 1.13, 19.86], [0.01, 7.34, 21.55], [-8.09, 9.78, 21.24], [-6.75, 3.73, 21.25], [-9.44, 3.7, 21.23], [-8.11, 7.35, 21.33], [-5.42, 0.06, 21.4], [-10.83, 4.9, 21.24], [-8.08, 2.46, 21.22], [-10.78, 1.11, 22.45], [-8.13, 6.09, 22.65], [-7.97, 2.37, 23.78], [-10.8, 4.67, 23.87], [-9.54, 8.7, 24.48], [-6.87, 8.56, 24.22], [-10.58, 2.37, 23.71], [-8.17, 4.91, 24.03], [-8.18, 9.76, 23.66], [-5.4, 7.33, 24.26], [-10.55, 1.08, 25.06], [-5.17, 2.22, 36.18], [-6.98, 4.67, 35.93], [-5.17, 4.68, 33.83], [-6.98, 2.22, 33.93], [-5.18, 2.22, 31.55], [-6.98, 4.68, 31.55], [-5.09, 4.64, 29.16], [-6.95, 2.19, 29.3], [-5.01, 2.38, 26.49], [-6.85, 4.39, 27.1], [-5.17, 7.14, 36.18], [-6.98, 9.59, 35.93], [-5.17, 9.59, 33.83], [-6.98, 7.13, 33.93], [-5.18, 7.14, 31.55], [-6.98, 9.59, 31.55], [-5.29, 9.58, 29.05], [-6.96, 7.06, 29.05], [-5.14, 6.97, 26.61], [-7.89, 8.74, 26.86], [-8.79, 2.22, 36.18], [-10.59, 4.67, 35.93], [-8.78, 4.68, 33.83], [-10.6, 2.22, 33.93], [-8.79, 2.22, 31.55], [-10.6, 4.68, 31.55], [-8.74, 4.76, 29.2], [-10.51, 2.15, 29.31], [-8.67, 1.96, 27.14], [-10.55, 4.35, 27.14], [-8.79, 7.14, 36.18], [-10.59, 9.59, 35.93], [-8.78, 9.59, 33.83], [-10.6, 7.13, 33.93], [-8.79, 7.14, 31.55], [-10.6, 9.59, 31.55], [-8.88, 9.36, 29.26], [-10.59, 7.05, 29.06], [-8.71, 6.23, 25.9], [-10.67, 9.24, 26.86], [-1.56, 2.22, 36.18], [-3.37, 4.67, 35.93], [-1.56, 4.68, 33.83], [-3.37, 2.22, 33.93], [-1.57, 2.22, 31.55], [-3.37, 4.68, 31.55], [-1.57, 4.8, 29.14], [-3.38, 2.16, 29.21], [-1.42, 2.05, 27.12], [-3.08, 4.32, 26.69], [-1.56, 7.14, 36.18], [-3.37, 9.59, 35.93], [-1.56, 9.59, 33.83], [-3.37, 7.13, 33.93], [-1.57, 7.14, 31.55], [-3.37, 9.59, 31.55], [-1.62, 9.32, 29.11], [-3.46, 7.07, 29.14], [-1.37, 6.86, 26.07], [-3.38, 9.29, 26.95]], "largest_force_eV_per_A": 0.078}, "notes_on_the_results": {"known_limit": "Against measurements of liquid metals on crystals with a gap, this method's works of separation did worse than predicting no change. They are those of ideal, clean faces, and can be many times the measured ones, above all on diamond, SiC and nitrides. Where our DFT code holds a lanthanide's 4f shell in the core, it uses pslibrary's PAW files with an added f projector. That projector was set by agreement with VASP, so a repeat in VASP isn't wholly independent. Our DFT code often warns that a k-mesh, which is shifted off Γ, lacks the crystal's symmetry. For 107 bulk crystals with that warning, the HSE06 gaps were within 0.1 eV of VASP's. Its effect on the slabs is untested. ", "warnings": ["SrCu₂O₂'s bare levels, and so the dipole, are those of its partly filled plane, and may be far from a real surface's. So may the line-up, where the crystals hardly bond.", "The joined cell has rearranged, moving an atom of Cu in SrCu₂O₂ by 1.6 Å and an atom of Rh in SmRh by 1.3 Å, and another search could end elsewhere.", "The crystals have begun to react or mix, and the values include that. These atoms have lost at least half of their shortest bonds to their own crystal, and are bonded to the other: 2 Cu of SrCu₂O₂ (from O to Rh) and 2 O of SrCu₂O₂ (from Cu to Sm)."]}, "run_times": ["structure search with the learned potential PET-MAD and D3 (200 atoms): 359 s on 16 vCPUs (AMD EPYC).", "r²SCAN+rVV10 potentials and edges of a bulk crystal in our DFT code (10 atoms): 8 s on 16 vCPUs (Intel Xeon).", "HSE06 band edges of a bulk crystal in our DFT code (10 atoms): 11 s on 16 vCPUs (AMD EPYC).", "r²SCAN+rVV10 relaxation of a slab in our DFT code, 3 runs (60 to 200 atoms): 156 to 1,613 s each on 16 vCPUs (AMD EPYC, Intel Xeon).", "r²SCAN+rVV10 single point of a slab in our DFT code (200 atoms): 633 s on 60 vCPUs (Intel Xeon).", "r²SCAN+rVV10 single point of a slab in our DFT code, 2 runs (60 to 140 atoms): 194 to 312 s each on 16 vCPUs (AMD EPYC, Intel Xeon)."]}